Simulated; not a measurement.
{"formula": "Ta12Sn3Sb", "space_group": "Pmmm", "property": "orbital make-up of the electronic states", "method": {"name": "r²SCAN, with Löwdin's projections of the states", "program": "our DFT code", "known_error": "In our tests on 61 crystals, our DFT code and VASP agreed within 0.05 eV on a centre and 1 point on a share nine times in ten, but another choice of orbitals often changes a share by 10 to 60% of itself, and typically moves a centre by 0.1 eV, or by 0.3 for an early metal's d and 0.7 for a metal's p."}, "notes": ["Our DFT code projects the states on free atoms' orbitals, made orthogonal by Löwdin's method, and our own script averages over energy, so counts and shares are approximate.", "A shell's centre is the mean energy of the middle 80% of its filled states, over all its element's atoms, and its marks are the means around their 10% and 90% points. Its count includes its share of the bonds, so a formally empty shell has one too.", "Energies are from the Fermi level, and states are counted down to −17 eV. A shell may have gaps between its marks, so its centre is a mean and needn't be a level. Weight in a distant band can pull a mark far out, and the centre too.", "Densities of states are of both spins, and are converged to about 5%, except beside narrow peaks and in dips. Those at the Fermi level are averaged over about 0.1 eV, so beside a steep edge they take in its tail.", "The rest of the states lies in shells that aren't named, such as most elements' outer s, or in no orbital, as between the atoms. Most metals' empty p shells aren't projected on, so their neighbours' counts and shares take in part of that weight.", "These states are calculated without spin–orbit coupling, which would split Sb 5p, Sn 5p and Ta 5d."], "structure": {"cell": {"a": 5.287, "b": 5.288, "c": 10.577}, "sites": [["Ta", "2m", 0, 0.25, 0], ["Ta", "2n", 0, 0.2508, 0.5], ["Ta", "2s", 0.5, 0, 0.1247], ["Ta", "2s", 0.5, 0, 0.3752], ["Ta", "4x", 0.2505, 0.5, 0.2511], ["Sn", "1f", 0.5, 0.5, 0], ["Sn", "2q", 0, 0, 0.2499], ["Sb", "1h", 0.5, 0.5, 0.5]], "relaxed_in": "r²SCAN", "starting_structure": "a guess, made by putting other elements into another crystal's structure, and relaxing or resizing it with learned potentials"}, "values": {"filled_shells": {"Ta 5d": {"electrons_per_atom": 4.1, "centre_eV": -1.91, "lower_mark_eV": -4.8, "upper_mark_eV": -0.3}, "Sn 5s": {"electrons_per_atom": 1.2, "centre_eV": -8.62, "lower_mark_eV": -9.5, "upper_mark_eV": -5.1}, "Sn 5p": {"electrons_per_atom": 3.0, "centre_eV": -3.56, "lower_mark_eV": -5.8, "upper_mark_eV": -1.1}, "Sb 5s": {"electrons_per_atom": 1.4, "centre_eV": -10.95, "lower_mark_eV": -11.4, "upper_mark_eV": -7.1}, "Sb 5p": {"electrons_per_atom": 3.4, "centre_eV": -4.57, "lower_mark_eV": -6.1, "upper_mark_eV": -1.8}}, "states_at_the_fermi_level_per_eV_per_atom": 1.0, "mean_states_per_eV_per_atom_in_ranges_from_the_fermi_level": {"−1.5 to 0 eV": 0.99, "−0.3 to 0 eV": 1.28, "0 to 0.3 eV": 0.56, "0 to 1.5 eV": 0.39}, "shares_at_the_fermi_level_percent": {"Ta 5d": 87, "Sn 5p": 3, "Sb 5p": 1, "the rest": 9}, "states_at_the_fermi_level_per_eV_per_atom_of_its_element": {"Ta 5d": 1.17, "Sn 5s": 0.017, "Sn 5p": 0.16, "Sb 5s": 0.013, "Sb 5p": 0.1}}, "ground_state": {"method": "r²SCAN", "program": "our DFT code", "energy_above_hull_meV_per_atom": 0, "magnetic_order": "none"}, "notes_on_the_results": {"notes": ["Within 1.5 eV of the Fermi level the density of states, per eV and atom and averaged over about 0.1 eV, is highest (1.26) at −0.10 eV. It stays above half of that from −0.93 to +0.13 eV. Within 1.5 eV of the Fermi level it is lowest (0.22) at +0.50 eV."]}, "run_times": {"this_property": ["Our DFT code, r²SCAN single point with density of states (16 atoms, 196 k-points, 1,183-point k-mesh for the density of states): 32 s on 16 vCPUs (AMD EPYC)."]}}